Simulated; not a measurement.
{"formula": "Fr2Ga2As2O", "space_group": "C2/m", "property": "effective masses", "method": {"name": "r²SCAN+rVV10 without spin–orbit coupling or phonons, as the bare bands' conductivity masses, averaged over each edge's carriers at 300 K", "program": "The DFT code and BoltzTraP2 26.3.1", "known_error": "In our tests against HSE06 with spin–orbit coupling, r²SCAN's mean masses were 8% off for the electrons of 12 semiconductors and 13% off for the holes of nine, which were mostly too light."}, "notes": ["A carrier's mass is the harmonic mean over directions.", "The distance to the next band is the least at one k-point, among the states within 0.1 eV of the edge.", "Spin–orbit coupling on its heavy atoms can change the masses markedly.", "Coordinates of k are in the reciprocal axes of the conventional cell.", "The remaining notes are on the crystal's structure and ground state.", "Nearly all the compounds of Fr from which the hull is built are copies of like elements' compounds, so a missing competing phase is likelier than usual.", "The gap in r²SCAN+rVV10 is typically 20 to 30% too narrow, by our tests."], "structure": {"cell": {"a": 12.348, "b": 4.112, "c": 8.678, "beta": 121.21}, "sites": [["Fr", "4i", 0.4325, 0, 0.6654], ["Ga", "4i", 0.167, 0, 0.0504], ["As", "4i", 0.207, 0, 0.7898], ["O", "2a", 0, 0, 0]], "relaxed_in": "r²SCAN+rVV10", "starting_structure": "a guess, made by putting other elements into another crystal's structure, with its cell estimated from like compounds, by learned potentials and a fit to DFT's volumes"}, "values": {"electron_mass_mₑ": 0.29, "electron_masses_by_direction_mₑ": {"along b": 0.12, "at 13° from a": 0.47, "at 13° from the normal to the ab plane": 2.7}, "electron_density_of_states_mass_mₑ": 0.74, "effective_density_of_conduction_states_at_300_K_per_cm3": 1.6e+19, "conduction_bottom_at": "near k = (0.93, 0, −0.31)", "distance_to_the_next_conduction_band_eV": 0.99, "hole_mass_mₑ": 2.0, "hole_masses_by_direction_mₑ": {"along b": 1.6, "at 3° from the normal to the bc plane": 1.9, "at 3° from c": 3.0}, "hole_density_of_states_mass_mₑ": 5.2, "effective_density_of_valence_states_at_300_K_per_cm3": 3e+20, "valence_top_at": "near k = (0.62, 0.06, −0.43)", "distance_to_the_next_valence_band_eV": 0.0}, "ground_state": {"method": "r²SCAN+rVV10", "program": "dft", "energy_above_hull_meV_per_atom": 0, "magnetic_order": "none"}, "run_times": {"this_property": ["r²SCAN+rVV10 single point with band energies, 2 runs (7 atoms, 60 k-points): 12 s (bands at 2 k-points) and 54 s (bands at 85 k-points) on 4 vCPUs.", "r²SCAN+rVV10 single point with band energies, 4 runs (7 atoms, 60 k-points): from 17 s (bands at 265 k-points) to 28 s (bands at 320 k-points) on 16 vCPUs (Intel Xeon), summing to 84 s.", "BoltzTraP2, band interpolation and Boltzmann transport (7 atoms, 3 bands, 557 irreducible k-points): 9 s on 4 vCPUs (Intel Xeon).", "Together these used 27 vCPU-minutes."]}}